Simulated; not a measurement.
{"formula": "LiZnGaF6", "space_group": "P4_2nm", "property": "effective masses", "method": {"name": "r²SCAN without spin–orbit coupling or phonons, as the bare bands' conductivity masses, averaged over each edge's carriers at 300 K", "program": "The DFT code and BoltzTraP2 26.3.1", "known_error": "We have no test on bands as narrow as its holes', whose masses depend strongly on the functional, and whose real carriers often hop as small polarons, while in our tests the electrons' masses of 12 semiconductors were 8% off HSE06's."}, "notes": ["A carrier's mass is the harmonic mean over directions.", "The distance to the next band is the least at one k-point, among the states within 0.1 eV of the edge.", "Values are capped at 50 mₑ. A heavier mass is only rough, and the interpolation's noise can make it far too light.", "Coordinates of k are in the reciprocal axes of the conventional cell.", "The remaining notes are on the crystal's structure and ground state.", "The gap of a halide in r²SCAN is typically 25 to 35% too narrow, by our tests."], "caution": "Some of these results are doubtful; see the notes after them.", "structure": {"cell": {"a": 4.624, "c": 9.029}, "sites": [["Li", "2a", 0, 0, 0], ["Zn", "2a", 0, 0, 0.33], ["Ga", "2a", 0, 0, 0.6658], ["F", "4c", 0.1923, 0.1923, 0.8229], ["F", "4c", 0.193, 0.193, 0.5086], ["F", "4c", 0.2096, 0.2096, 0.1653]], "relaxed_in": "r²SCAN", "starting_structure": "a guess, made by putting other elements into another crystal's structure, and relaxing or resizing it with learned potentials"}, "values": {"electron_mass_mₑ": 0.55, "electron_masses_by_direction_mₑ": {"in the ab plane": 0.56, "along c": 0.53}, "electron_density_of_states_mass_mₑ": 0.55, "effective_density_of_conduction_states_at_300_K_per_cm3": 1e+19, "conduction_bottom_at": "Γ", "distance_to_the_next_conduction_band_eV": 1.64, "hole_mass_mₑ": 3.1, "hole_masses_by_direction_mₑ": {"in the ab plane": 2.1, "along c": "over 50"}, "hole_density_of_states_mass_mₑ": 21, "effective_density_of_valence_states_at_300_K_per_cm3": 2.5e+21, "valence_top_at": "R", "distance_to_the_next_valence_band_eV": 0.0}, "ground_state": {"method": "r²SCAN", "program": "dft", "energy_above_hull_meV_per_atom": 0, "magnetic_order": "none"}, "notes_on_the_results": {"notes": ["Holes, whose edge lies at R: 2.09 mₑ in the ab plane and 250 along c, with a harmonic mean of 3.12. Their density-of-states mass, with all bands and valleys, is 21.3 mₑ. Two bands meet at the edge, to within 5 meV.", "HSE06 puts the valence top near k = (0.46, 0, 0), so the holes' masses may differ from these."]}, "run_times": {"this_property": ["r²SCAN single point with band energies, 2 runs (18 atoms, 75 k-points): 6 s (bands at 1 k-point) and 22 s (bands at 40 k-points) on 4 vCPUs.", "r²SCAN single point with band energies, 5 runs (18 atoms, 75 k-points): from 10 s (bands at 320 k-points) to 23 s (bands at 218 k-points) on 16 vCPUs, summing to 72 s.", "BoltzTraP2, band interpolation and Boltzmann transport (18 atoms, 5 bands, 625 irreducible k-points): 18 s on 4 vCPUs (AMD EPYC).", "Together these used 22 vCPU-minutes."]}}